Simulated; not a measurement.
{"formula": "LaCm4N5", "space_group": "I4", "property": "plasma frequency and Fermi velocity", "method": {"name": "r²SCAN", "program": "The DFT code and BoltzTraP2 26.3.1", "known_error": "In our tests on 28 metals, its plasma frequencies missed the measured ones by 13% in the median and were mostly too high, most of all in the magnets Fe and FeSn, at 1.7 and 2.6 times the measured."}, "notes": ["BoltzTraP2 interpolated the bands from 537 irreducible k-points. The sums over the Fermi surface are at 300 K, without spin–orbit coupling. The plasma frequency is Drude's, unscreened. All electrons are taken to have one mean free path λ, which isn't calculated. Correlations that make electrons heavier are left out.", "In reality an actinide's 5f bands are much changed by spin–orbit coupling and by correlation, which are left out, so these figures are only a rough guide wherever those bands reach the Fermi level.", "These are the figures of the magnetic order that is given, and can change much with that order.", "The remaining notes are on the crystal's structure and ground state.", "Nearly all the compounds of Cm from which the hull is built are copies of like elements' compounds, so a missing competing phase is likelier than usual.", "r²SCAN can choose the wrong magnetic order in a metal."], "caution": "Some of these results are doubtful; see the notes after them.", "values": {"plasma_frequency_eV": 0.72, "rms_fermi_velocity_1e5_m_per_s": 3.24, "resistivity_times_mean_free_path_1e-16_ohm_m2": 345, "lowest_plasma_frequency_eV": 0.45, "highest_plasma_frequency_eV": 0.82, "resistivity_times_mean_free_path_along_best_axis_1e-16_ohm_m2": 280, "resistivity_times_mean_free_path_along_worst_axis_1e-16_ohm_m2": 641, "spin_polarisation_of_current_percent": 98}, "structure": {"cell": {"a": 8.007, "c": 5.173}, "sites": [["La", "2a", 0, 0, 0], ["Cm", "8c", 0.0991, 0.3012, 0.4973], ["N", "2a", 0, 0, 0.5111], ["N", "8c", 0.1025, 0.3075, 0.0333]], "relaxed_in": "r²SCAN", "starting_structure": "a guess, made by putting other elements into another crystal's structure, with its cell estimated from like compounds, by learned potentials and a fit to DFT's volumes"}, "ground_state": {"method": "r²SCAN", "program": "dft", "energy_above_hull_meV_per_atom": 17, "magnetic_order": "ferromagnetic"}, "notes_on_the_results": {"notes": ["The plasma frequency is 0.82 eV in the ab plane and 0.45 along c, with a root mean square of 0.72.", "The resistivity times λ is 280 × 10⁻¹⁶ Ω m² in the ab plane and 641 along c, with a harmonic mean of 345.", "The mean plasma frequency is 0.71 eV for the majority spin and 0.07 eV for the minority spin, which add in squares. In these sums the two spins have 0.03 and 0.00 states per eV and atom. With one relaxation time, the current's spin polarisation is 98%, in favour of the majority spin.", "In this method it has few carriers, whose number rests on a slight overlap of the bands, so these figures are only rough.", "The remaining notes are on the crystal's structure and ground state.", "The ground state's bands, in r²SCAN, touch or overlap only slightly, and that functional can close a real gap."]}, "run_times": {"this_property": ["r²SCAN single point with band energies, 6 runs (10 atoms, 720 k-points, spin-polarised): from 1.8 min (bands at 75 k-points) to 2.9 min (bands at 268 k-points) on 16 vCPUs (Intel Xeon), summing to 14 min.", "BoltzTraP2, band interpolation and Boltzmann transport, 3 runs (10 atoms, 6 bands): from 3 s (75 irreducible k-points) to 4 s (537 irreducible k-points) on 4 vCPUs (Intel Xeon), summing to 10 s.", "Together these used 3.9 vCPU-hours."]}}